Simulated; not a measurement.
{"material": "I4/mcm CuAl₂(101) on Pnma MoO₃(100)", "family": "metals on semiconductors and insulators", "design": {"substrate": "MoO3", "film": "CuAl2", "fit": 1}, "method": "One abrupt interface between two stoichiometric slabs in vacuum, at 0 K, with the film strained to the substrate. Indices are on the axes of each space group's standard setting. Each crystal was relaxed beforehand in r²SCAN+rVV10 in VASP. The learned potential PET-MAD ranked its faces and endings, and with D3 chose the arrangement, and but for magnetic metals and some other magnets set the film's thinning and inner displacements and each slab's far face, which DFT holds as they are. r²SCAN+rVV10 in our DFT code (PAW, 480 eV, dipole correction) relaxed up to 6 Å on each side of the interface, and the same atoms of each slab alone, for up to three pairs of endings. The values are those of the pair with the highest work of separation less the cost of its two cuts, which is the potential's less what the bare slabs gain in DFT. Band edges are those of the unstrained bulk crystals in HSE06, plus any spin–orbit shift from r²SCAN in VASP, lined up by the atoms' potentials in each slab's middle, and followed to the interface along any field there.", "check_against_measurements": {"summary": "The barriers were compared with published measurements on 249 pairs, whatever face was measured and with a pair's two barriers related by its measured gap, and were 0.45 eV off for electrons and 0.53 for holes (root mean square), with the largest misses on wide gaps. Their differences between two substrates under one metal beat predicting none, though for electrons only narrowly without the gaps of over 5 eV, but those between two metals on one substrate didn't: they were 0.44 eV off against 0.38, though 70% of those measured at 0.2 eV or more had the right sign. The works were compared with those of 62 pairs, mostly from liquid drops on ceramics or glass and then raised by 28% (the median by which the solid metals' calculated surface energies exceed their liquids' measured surface tensions), and were 0.76 J/m² too high on average, most of all on nitrides, SiC and diamond, and their differences were worse than predicting none (1.04 against 0.54 J/m²). The dipole is unchecked. Where two metals' barriers were calculated to differ by 0.65 eV or more, the measured difference was typically a third of that, so a ranking of metals is the calculation's, and may not hold in real contacts. The 25 electron barriers that were calculated at 0.6 eV or less, with 1.5 eV or more for holes, were 0.5 eV too low on average. About a fifth of the library was added after this comparison: most of its magnets, ordered alloys and semimetals, every crystal of over 24 atoms, and those with Pr, Nd or a noble gas. Eleven electron barriers with those metals, seven of them Cr's, were then 0.77 eV off, or 0.43 without Cr on BN, which was 2.2 eV too low. Three more were stopped unfinished.", "properties": {"electron barrier": {"bar": "missed, with an error in a change of substrate of 0.63 eV, against a bar of 0.40 and 1.31 for predicting no change", "least_change_taken_as_resolved": "0.65 eV"}, "hole barrier": {"bar": "missed, with an error in a change of substrate of 0.80 eV, against a bar of 0.40 and 1.71 for predicting no change", "least_change_taken_as_resolved": "0.8 eV"}}, "failed": {"a barrier's change between two metals on one substrate": "an error of 0.44 eV, against a bar of 0.40 and 0.38 for predicting no change", "work of separation": "an error in a change of 1.04 J/m², against a bar of 0.45 and 0.54 for predicting no change"}}, "known_limit": "Against measurements of liquid metals on crystals with a gap, this method's works of separation did worse than predicting no change. They are those of ideal, clean faces, and can be many times the measured ones, above all on diamond, SiC and nitrides.", "warnings": ["Nothing tests how far the two crystals would react in time, or whether this interface could be grown. Other faces, endings or oxygen contents can give very different values."], "caution": "Some of these results are doubtful; see the notes after them.", "substrate": {"formula": "MoO3", "space_group": "Pnma", "lattice_lengths_A": [13.616, 3.687, 3.901], "face": "(100)", "cells_in_the_ending": 1, "outer_planes_before_relaxing": "O, MoO at 1.8 Å, O at 2.2 Å", "on_the_relaxed_bare_face": "each element's outermost atom lies at a depth of 0.0 Å for O and 1.7 Å for Mo", "hse06_gap_eV": 3.2, "r2scan_rvv10_gap_without_spin_orbit_coupling_eV": 2.25, "spin_orbit_coupling_included": true, "bare_ionisation_energy_eV": 9.57, "bare_electron_affinity_eV": 6.36}, "film": {"formula": "CuAl2", "space_group": "I4/mcm", "lattice_lengths_A": [5.99, 5.99, 4.791], "face": "(101)", "cells_in_the_ending": 1, "outer_planes_before_relaxing": "Al, Cu at 0.3 Å, Al at 0.7 Å, Al at 1.9 Å", "on_the_relaxed_bare_face": "each element's outermost atom lies at a depth of 0.0 Å for Al and 0.2 Å for Cu", "note": "The lattice lengths are the unstrained crystal's, and the bare levels the strained film's.", "bare_work_function_eV": 4.71}, "fit": "4 cells of CuAl₂(101) on 6 of MoO₃(100), with [10-1] along [010], in 86.3 Å² and 228 atoms; the film is strained by −2.3% and −3.9% in the plane and +3.7% along its normal", "values": {"electron_barrier_eV": 0.2, "hole_barrier_eV": 3.01, "work_of_separation_J_per_m2": 2.11, "shortest_distance_across_A": 1.74, "interface_dipole_eV": -1.85}, "standard_errors": {"electron_barrier_eV": 0.2, "hole_barrier_eV": 0.2, "interface_dipole_eV": 0.2}, "definitions": {"electron_barrier_eV": "The substrate's conduction edge less the Fermi level.", "hole_barrier_eV": "The Fermi level less the substrate's valence edge.", "work_of_separation_J_per_m2": "The energy to part the interface into two relaxed slabs, with the film still strained.", "shortest_distance_across_A": "The shortest distance between an atom of the substrate and one of the film.", "interface_dipole_eV": "How far joining raises the film's levels against the substrate's, from where a common vacuum level puts them.", "standard_errors": "Rough allowances for tied endings, a field in a slab, charge in r²SCAN's bands or a semimetal's gap on the k-mesh. They aren't statistical, and leave out the method's own error."}, "search": ["the learned potential PET-MAD, with D3's dispersion, relaxed 32 placings, and has a work of separation of 2.12 J/m² for this one", "MoO₃ ends, before relaxing and in one cell of its face, in O, MoO at 1.8 Å, O at 2.2 Å", "CuAl₂ ends, before relaxing and in one cell of its face, in Al, Cu at 0.3 Å, Al at 0.7 Å, Al at 1.9 Å"], "other_endings": [], "bonding": "shortest distance across 1.74 Å (Al–O, the film's atom first); contacts within 1.17 times their covalent radii and 0.7 Å of both atoms' shortest: Al–O 13.9 per nm² at 1.74–1.84 Å", "structure": {"cell_A": [[7.374, 0.0, 0.0], [0.0, 11.704, 0.0], [0.0, 0.0, 48.0]], "symbols": "O Mo O O O O Mo O O Mo O O O O Mo O O Mo O O O O Mo O O Mo O O O O Mo O O Mo O O O O Mo O O Mo O O O O Mo O O Mo O O O O Mo O O Mo O O O O Mo O O Mo O O O O Mo O O Mo O O O O Mo O O Mo O O O O Mo O O Mo O O O O Mo O O Mo O O O O Mo O O Mo O O O O Mo O O Mo O O O O Mo O O Mo O O O O Mo O O Mo O O O O Mo O O Mo O O O O Mo O Al Cu Al Al Cu Al Al Cu Al Al Cu Al Al Cu Al Al Cu Al Al Cu Al Al Cu Al Al Cu Al Al Cu Al Al Cu Al Al Cu Al Al Cu Al Al Cu Al Al Cu Al Al Cu Al Al Cu Al Al Cu Al Al Cu Al Al Cu Al Al Cu Al Al Cu Al Al Cu Al Al Cu Al Al Cu Al Al Cu Al Al Cu Al Al Cu Al", "substrate_atoms": 144, "positions_from_the_learned_potential_A": [[0.92, 0.11, 7.29], [0.92, 0.28, 8.95], [0.92, 2.02, 9.17], [2.76, 11.69, 9.49], [0.92, 3.9, 11.33], [2.76, 1.88, 11.63], [2.76, 3.61, 11.85], [2.77, 3.77, 13.52], [0.92, 1.82, 14.11], [0.92, 1.65, 15.78], [0.92, 3.82, 16.0], [2.77, 1.95, 16.31], [0.92, 1.95, 18.13], [2.77, 0.08, 18.44], [2.77, 2.25, 18.66], [2.77, 2.08, 20.33], [0.92, 0.13, 20.92], [0.92, 0.29, 22.55], [0.93, 2.06, 22.8], [2.74, 0.01, 23.27], [0.93, 3.88, 25.07], [2.8, 1.9, 25.26], [2.78, 3.68, 25.25], [2.7, 3.57, 27.27], [0.92, 4.01, 7.29], [0.92, 4.18, 8.95], [0.92, 5.92, 9.17], [2.76, 3.89, 9.49], [0.92, 7.8, 11.33], [2.76, 5.78, 11.63], [2.76, 7.51, 11.85], [2.77, 7.67, 13.52], [0.92, 5.72, 14.11], [0.92, 5.55, 15.78], [0.92, 7.72, 16.0], [2.77, 5.85, 16.31], [0.92, 5.85, 18.13], [2.77, 3.98, 18.44], [2.77, 6.15, 18.66], [2.77, 5.99, 20.33], [0.92, 4.04, 20.92], [0.92, 4.17, 22.57], [0.92, 5.94, 22.84], [2.78, 3.93, 23.2], [0.94, 7.82, 25.25], [2.76, 5.75, 25.41], [2.78, 7.53, 25.42], [2.94, 7.66, 27.29], [0.92, 7.92, 7.29], [0.92, 8.09, 8.95], [0.92, 9.82, 9.17], [2.76, 7.79, 9.49], [0.92, 0.0, 11.33], [2.76, 9.68, 11.63], [2.76, 11.41, 11.85], [2.77, 11.57, 13.52], [0.92, 9.62, 14.11], [0.92, 9.45, 15.78], [0.92, 11.62, 16.0], [2.77, 9.75, 16.31], [0.92, 9.75, 18.13], [2.77, 7.89, 18.44], [2.77, 10.05, 18.66], [2.77, 9.89, 20.33], [0.92, 7.94, 20.92], [0.91, 8.06, 22.58], [0.93, 9.82, 22.85], [2.76, 7.82, 23.29], [0.92, 0.02, 25.33], [2.79, 9.76, 25.55], [2.78, 11.5, 25.34], [2.92, 0.32, 27.31], [4.61, 0.11, 7.29], [4.61, 0.28, 8.95], [4.6, 2.02, 9.17], [6.45, 11.69, 9.49], [4.6, 3.9, 11.33], [6.45, 1.88, 11.63], [6.45, 3.61, 11.85], [6.45, 3.77, 13.52], [4.61, 1.82, 14.11], [4.61, 1.65, 15.78], [4.61, 3.82, 16.0], [6.45, 1.95, 16.31], [4.61, 1.95, 18.13], [6.45, 0.08, 18.44], [6.45, 2.25, 18.66], [6.45, 2.08, 20.33], [4.61, 0.13, 20.92], [4.62, 0.25, 22.58], [4.62, 2.03, 22.83], [6.48, 0.07, 23.24], [4.63, 3.93, 25.23], [6.4, 1.95, 25.75], [6.48, 4.1, 25.36], [6.73, 3.77, 27.36], [4.61, 4.01, 7.29], [4.61, 4.18, 8.95], [4.6, 5.92, 9.17], [6.45, 3.89, 9.49], [4.6, 7.8, 11.33], [6.45, 5.78, 11.63], [6.45, 7.51, 11.85], [6.45, 7.67, 13.52], [4.61, 5.72, 14.11], [4.61, 5.55, 15.78], [4.61, 7.72, 16.0], [6.45, 5.85, 16.31], [4.61, 5.85, 18.13], [6.45, 3.98, 18.44], [6.45, 6.15, 18.66], [6.45, 5.99, 20.33], [4.61, 4.04, 20.92], [4.62, 4.15, 22.57], [4.62, 5.92, 22.82], [6.45, 3.96, 23.28], [4.6, 7.8, 25.05], [6.48, 5.87, 25.54], [6.44, 7.92, 25.52], [6.27, 8.01, 27.36], [4.61, 7.92, 7.29], [4.61, 8.09, 8.95], [4.6, 9.82, 9.17], [6.45, 7.79, 9.49], [4.6, 0.0, 11.33], [6.45, 9.68, 11.63], [6.45, 11.41, 11.85], [6.45, 11.57, 13.52], [4.61, 9.62, 14.11], [4.61, 9.45, 15.78], [4.61, 11.62, 16.0], [6.45, 9.75, 16.31], [4.61, 9.75, 18.13], [6.45, 7.89, 18.44], [6.45, 10.05, 18.66], [6.45, 9.89, 20.33], [4.61, 7.94, 20.92], [4.62, 8.05, 22.58], [4.62, 9.84, 22.83], [6.47, 7.85, 23.26], [4.62, 0.02, 25.05], [6.45, 9.8, 25.39], [6.45, 11.64, 25.37], [6.3, 0.03, 27.34], [0.82, 1.72, 40.71], [6.71, 3.61, 40.54], [1.56, 4.6, 40.28], [2.92, 2.66, 38.9], [5.21, 3.55, 38.53], [0.07, 2.61, 38.21], [1.48, 4.49, 36.91], [3.76, 3.57, 36.59], [6.03, 4.49, 36.32], [0.05, 2.62, 34.98], [2.32, 3.53, 34.67], [0.91, 5.54, 34.36], [6.01, 4.53, 33.04], [0.84, 3.58, 32.76], [2.98, 4.68, 32.52], [0.77, 5.52, 31.17], [6.82, 3.38, 30.72], [1.99, 3.02, 30.57], [2.98, 4.67, 28.7], [4.85, 2.96, 29.29], [7.33, 4.77, 28.67], [0.82, 7.57, 40.71], [6.71, 9.46, 40.54], [1.56, 10.46, 40.28], [2.92, 8.51, 38.9], [5.21, 9.4, 38.53], [0.07, 8.46, 38.21], [1.48, 10.34, 36.91], [3.76, 9.42, 36.59], [6.03, 10.34, 36.32], [0.05, 8.47, 34.98], [2.32, 9.38, 34.67], [0.91, 11.39, 34.36], [5.97, 10.32, 32.99], [0.87, 9.42, 32.69], [3.19, 10.29, 32.37], [0.89, 11.37, 31.27], [6.64, 9.47, 30.67], [1.32, 8.28, 30.56], [2.37, 11.01, 28.73], [4.44, 10.43, 30.1], [7.04, 10.79, 28.66], [4.51, 4.64, 40.71], [3.03, 6.53, 40.54], [5.24, 7.53, 40.28], [6.61, 5.59, 38.9], [1.52, 6.47, 38.53], [3.75, 5.54, 38.21], [5.17, 7.41, 36.91], [0.07, 6.5, 36.59], [2.34, 7.41, 36.32], [3.73, 5.55, 34.98], [6.01, 6.45, 34.67], [4.59, 8.47, 34.36], [2.32, 7.43, 33.02], [4.56, 6.47, 32.67], [6.8, 7.44, 32.47], [4.62, 8.25, 31.09], [3.05, 6.48, 30.65], [5.23, 5.36, 30.34], [6.54, 7.51, 29.02], [1.48, 6.59, 28.81], [3.32, 8.49, 28.78], [4.51, 10.5, 40.71], [3.03, 0.68, 40.54], [5.24, 1.68, 40.28], [6.61, 11.44, 38.9], [1.52, 0.62, 38.53], [3.75, 11.39, 38.21], [5.17, 1.56, 36.91], [0.07, 0.65, 36.59], [2.34, 1.56, 36.32], [3.73, 11.4, 34.98], [6.01, 0.6, 34.67], [4.59, 2.62, 34.36], [2.32, 1.56, 33.01], [4.56, 0.59, 32.71], [6.91, 1.54, 32.58], [4.52, 2.77, 31.65], [3.11, 0.76, 30.64], [5.75, 0.82, 30.28], [6.36, 1.94, 27.54], [0.75, 1.28, 29.46], [3.07, 1.96, 28.04]], "relaxed_positions_A": [[0.92, 0.11, 7.29], [0.92, 0.28, 8.95], [0.92, 2.02, 9.17], [2.76, 11.69, 9.49], [0.92, 3.9, 11.33], [2.76, 1.88, 11.63], [2.76, 3.61, 11.85], [2.77, 3.77, 13.52], [0.92, 1.82, 14.11], [0.92, 1.65, 15.78], [0.92, 3.82, 16.0], [2.77, 1.95, 16.31], [0.92, 1.95, 18.13], [2.77, 0.08, 18.44], [2.77, 2.25, 18.66], [2.77, 2.08, 20.33], [0.92, 0.13, 20.92], [0.92, 0.09, 22.57], [0.92, 2.11, 22.79], [2.77, 0.16, 23.28], [0.94, 3.93, 24.98], [2.99, 2.16, 25.5], [2.78, 4.26, 25.27], [2.6, 3.91, 27.29], [0.92, 4.01, 7.29], [0.92, 4.18, 8.95], [0.92, 5.92, 9.17], [2.76, 3.89, 9.49], [0.92, 7.8, 11.33], [2.76, 5.78, 11.63], [2.76, 7.51, 11.85], [2.77, 7.67, 13.52], [0.92, 5.72, 14.11], [0.92, 5.55, 15.78], [0.92, 7.72, 16.0], [2.77, 5.85, 16.31], [0.92, 5.85, 18.13], [2.77, 3.98, 18.44], [2.77, 6.15, 18.66], [2.77, 5.99, 20.33], [0.92, 4.04, 20.92], [0.92, 3.98, 22.58], [0.91, 6.0, 22.81], [2.79, 4.07, 23.25], [0.92, 8.0, 25.07], [2.72, 6.03, 25.39], [2.77, 8.04, 25.44], [2.93, 7.96, 27.28], [0.92, 7.92, 7.29], [0.92, 8.09, 8.95], [0.92, 9.82, 9.17], [2.76, 7.79, 9.49], [0.92, 0.0, 11.33], [2.76, 9.68, 11.63], [2.76, 11.41, 11.85], [2.77, 11.57, 13.52], [0.92, 9.62, 14.11], [0.92, 9.45, 15.78], [0.92, 11.62, 16.0], [2.77, 9.75, 16.31], [0.92, 9.75, 18.13], [2.77, 7.89, 18.44], [2.77, 10.05, 18.66], [2.77, 9.89, 20.33], [0.92, 7.94, 20.92], [0.92, 7.88, 22.59], [0.93, 9.94, 22.82], [2.76, 7.99, 23.28], [0.92, 0.33, 25.19], [2.71, 10.0, 25.46], [2.76, 11.83, 25.32], [2.76, 0.54, 27.38], [4.61, 0.11, 7.29], [4.61, 0.28, 8.95], [4.6, 2.02, 9.17], [6.45, 11.69, 9.49], [4.6, 3.9, 11.33], [6.45, 1.88, 11.63], [6.45, 3.61, 11.85], [6.45, 3.77, 13.52], [4.61, 1.82, 14.11], [4.61, 1.65, 15.78], [4.61, 3.82, 16.0], [6.45, 1.95, 16.31], [4.61, 1.95, 18.13], [6.45, 0.08, 18.44], [6.45, 2.25, 18.66], [6.45, 2.08, 20.33], [4.61, 0.13, 20.92], [4.61, 0.09, 22.57], [4.62, 2.12, 22.82], [6.45, 0.18, 23.27], [4.64, 4.2, 25.35], [6.27, 2.1, 25.63], [6.5, 4.2, 25.35], [6.84, 3.77, 27.36], [4.61, 4.01, 7.29], [4.61, 4.18, 8.95], [4.6, 5.92, 9.17], [6.45, 3.89, 9.49], [4.6, 7.8, 11.33], [6.45, 5.78, 11.63], [6.45, 7.51, 11.85], [6.45, 7.67, 13.52], [4.61, 5.72, 14.11], [4.61, 5.55, 15.78], [4.61, 7.72, 16.0], [6.45, 5.85, 16.31], [4.61, 5.85, 18.13], [6.45, 3.98, 18.44], [6.45, 6.15, 18.66], [6.45, 5.99, 20.33], [4.61, 4.04, 20.92], [4.62, 4.0, 22.57], [4.63, 6.0, 22.82], [6.44, 4.07, 23.32], [4.62, 8.0, 25.0], [6.54, 5.99, 25.52], [6.45, 8.0, 25.5], [6.3, 8.09, 27.33], [4.61, 7.92, 7.29], [4.61, 8.09, 8.95], [4.6, 9.82, 9.17], [6.45, 7.79, 9.49], [4.6, 0.0, 11.33], [6.45, 9.68, 11.63], [6.45, 11.41, 11.85], [6.45, 11.57, 13.52], [4.61, 9.62, 14.11], [4.61, 9.45, 15.78], [4.61, 11.62, 16.0], [6.45, 9.75, 16.31], [4.61, 9.75, 18.13], [6.45, 7.89, 18.44], [6.45, 10.05, 18.66], [6.45, 9.89, 20.33], [4.61, 7.94, 20.92], [4.62, 7.89, 22.59], [4.61, 9.94, 22.81], [6.46, 7.93, 23.29], [4.61, 0.07, 25.19], [6.51, 9.96, 25.41], [6.45, 11.76, 25.29], [6.45, 0.26, 27.36], [0.61, 1.76, 40.77], [6.5, 3.65, 40.6], [1.34, 4.65, 40.34], [2.71, 2.71, 38.96], [4.99, 3.59, 38.59], [-0.15, 2.65, 38.27], [1.27, 4.53, 36.98], [3.54, 3.62, 36.66], [5.82, 4.53, 36.38], [-0.17, 2.67, 35.04], [2.11, 3.57, 34.73], [0.69, 5.59, 34.42], [5.83, 4.55, 33.09], [0.67, 3.63, 32.82], [2.85, 4.7, 32.59], [0.65, 5.59, 31.24], [6.67, 3.43, 30.75], [1.89, 3.11, 30.65], [2.92, 4.76, 28.82], [4.67, 2.93, 29.24], [7.27, 4.82, 28.69], [0.61, 7.62, 40.77], [6.5, 9.51, 40.6], [1.34, 10.5, 40.34], [2.71, 8.56, 38.96], [4.99, 9.44, 38.59], [-0.15, 8.51, 38.27], [1.27, 10.38, 36.98], [3.54, 9.47, 36.66], [5.82, 10.38, 36.38], [-0.17, 8.52, 35.04], [2.11, 9.42, 34.73], [0.69, 11.44, 34.42], [5.78, 10.35, 33.02], [0.69, 9.45, 32.77], [3.03, 10.32, 32.44], [0.74, 11.41, 31.44], [6.51, 9.55, 30.69], [1.19, 8.34, 30.64], [2.3, 11.28, 28.78], [4.27, 10.48, 30.1], [6.99, 10.94, 28.71], [4.3, 4.69, 40.77], [2.81, 6.58, 40.6], [5.03, 7.58, 40.34], [6.4, 5.63, 38.96], [1.3, 6.52, 38.59], [3.54, 5.58, 38.27], [4.96, 7.46, 36.98], [-0.14, 6.54, 36.66], [2.13, 7.46, 36.38], [3.52, 5.59, 35.04], [5.8, 6.5, 34.73], [4.38, 8.51, 34.42], [2.14, 7.46, 33.07], [4.41, 6.51, 32.72], [6.64, 7.48, 32.48], [4.48, 8.36, 31.21], [2.95, 6.54, 30.71], [5.16, 5.46, 30.36], [6.45, 7.57, 29.03], [1.39, 6.66, 28.91], [3.16, 8.63, 28.87], [4.3, 10.54, 40.77], [2.81, 0.73, 40.6], [5.03, 1.72, 40.34], [6.4, 11.48, 38.96], [1.3, 0.66, 38.59], [3.54, 11.43, 38.27], [4.96, 1.61, 36.98], [-0.14, 0.69, 36.66], [2.13, 1.61, 36.38], [3.52, 11.44, 35.04], [5.8, 0.64, 34.73], [4.38, 2.66, 34.42], [2.13, 1.61, 33.12], [4.4, 0.67, 32.8], [6.73, 1.61, 32.63], [4.38, 2.84, 31.65], [2.96, 0.81, 30.82], [5.55, 0.82, 30.39], [6.15, 2.08, 27.42], [0.53, 1.36, 29.8], [3.32, 2.23, 27.26]], "largest_force_eV_per_A": 0.161}, "notes_on_the_results": {"warnings": ["The Fermi level has reached r²SCAN's own conduction band, whose carriers hold it back, so the barriers are less sure. The edges are read just behind the relaxed atoms.", "The joined cell has rearranged, moving an atom of Al in CuAl₂ by 1.9 Å, and another search could end elsewhere."]}, "run_times": ["structure search with the learned potential PET-MAD and D3 (228 atoms): 692 s on 16 vCPUs (AMD EPYC).", "r²SCAN+rVV10 potentials and edges of a bulk crystal in our DFT code (16 atoms): 6 s on 16 vCPUs (AMD EPYC).", "HSE06 band edges of a bulk crystal in our DFT code (16 atoms): 13 s on 16 vCPUs (Intel Xeon).", "r²SCAN+rVV10 relaxation of a slab in our DFT code, 4 runs (84 to 228 atoms): 113 to 3,846 s each on 16 vCPUs (Intel Xeon).", "r²SCAN+rVV10 single point of a slab in our DFT code (228 atoms): 219 s on 60 vCPUs (AMD EPYC).", "r²SCAN+rVV10 single point of a slab in our DFT code, 2 runs (84 to 144 atoms): 108 to 241 s each on 16 vCPUs (Intel Xeon)."]}